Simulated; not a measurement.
{"series": "Adsorption of trimethylsilyl compounds, Me3SiX, on bare α-quartz SiO₂(0001), closed by siloxane bridges", "what_changes": "the group X", "about": "These values are gathered from the members' own records, and the series may have further members that aren't given here. A pair of members is compared in the methods that have both. The methods disagree on it if two put it in opposite orders, each by more than any stated margin, and it's otherwise too close to tell if one is within that margin. Signs are counted likewise. A percentage is null where the mean size is within the margin. Agreement between methods doesn't show that they're right.", "quantities": [{"quantity": "adsorption energy, in eV", "methods_and_checks": ["Plane-wave PAW DFT, with one adsorbate in a periodic slab's cell. A learned potential proposed the poses, r²SCAN+rVV10 relaxed the best, and the other functionals took its lowest structure, which they relaxed again on metals and left as it was elsewhere, so another form may be lower in them. Each value is for the lowest structure found in which the adsorbate stays whole, counted from the clean slab and the free adsorbate, and is negative for binding. A member that reacted in every start, or in effect in its lowest structure, is missing. Reactions weren't searched for and no barrier was calculated, so a member with no remark on a lower product may be only metastable too. Members can also differ in their cell, as each one's coverage shows, and unlike surfaces in their slab's thickness and in how fully they're ended."], "members": [{"member": "SiHMe3", "note": "0.7 per nm²; no bond to the surface; its class is unchecked against measurements", "r²SCAN+rVV10": -0.29, "rev-vdW-DF2": -0.28, "RPBE-D3": -0.35, "HSE06-D3": -0.4, "ωB97M-V": -0.33}, {"member": "SiMe4", "note": "0.7 per nm²; no bond to the surface; its class is unchecked against measurements", "r²SCAN+rVV10": -0.29, "rev-vdW-DF2": -0.28, "RPBE-D3": -0.36, "HSE06-D3": -0.4, "ωB97M-V": -0.34}, {"member": "SiMe3Cl", "note": "0.7 per nm²; no bond to the surface; its class is unchecked against measurements", "r²SCAN+rVV10": -0.34, "rev-vdW-DF2": -0.32, "RPBE-D3": -0.38, "HSE06-D3": -0.45, "ωB97M-V": -0.38}, {"member": "SiMe3(NMe2)", "note": "0.7 per nm²; no bond to the surface; its class is unchecked against measurements", "r²SCAN+rVV10": -0.52, "rev-vdW-DF2": -0.47, "RPBE-D3": -0.54, "HSE06-D3": -0.62, "ωB97M-V": -0.59}, {"member": "SiMe3(NHSiMe3)", "note": "0.7 per nm²; no bond to the surface; its class is unchecked against measurements", "r²SCAN+rVV10": -0.5, "rev-vdW-DF2": -0.46, "RPBE-D3": -0.56, "HSE06-D3": -0.68, "ωB97M-V": -0.57}], "agreement": {"margin": 0.05, "all methods": {"on_each_member's_sign": {"agree": 5, "disagree": 0}, "on_each_pair's_order": {"agree": 6, "disagree": 0, "too_close_to_tell": 4}}, "rev-vdW-DF2 against r²SCAN+rVV10": {"on_each_member's_sign": {"agree": 5, "disagree": 0}, "on_each_pair's_order": {"agree": 6, "disagree": 0, "too_close_to_tell": 4}, "mean_difference": 0.026, "mean_absolute_difference_as_percent_of_the_mean_size": 6.7, "mean_absolute_difference_in_changes_between_members_as_percent_of_their_mean_size": 16.4}, "RPBE-D3 against r²SCAN+rVV10": {"on_each_member's_sign": {"agree": 5, "disagree": 0}, "on_each_pair's_order": {"agree": 6, "disagree": 0, "too_close_to_tell": 4}, "mean_difference": -0.05, "mean_absolute_difference_as_percent_of_the_mean_size": 12.9, "mean_absolute_difference_in_changes_between_members_as_percent_of_their_mean_size": 17.9}, "HSE06-D3 against r²SCAN+rVV10": {"on_each_member's_sign": {"agree": 5, "disagree": 0}, "on_each_pair's_order": {"agree": 6, "disagree": 0, "too_close_to_tell": 4}, "mean_difference": -0.122, "mean_absolute_difference_as_percent_of_the_mean_size": 31.4, "mean_absolute_difference_in_changes_between_members_as_percent_of_their_mean_size": 23.9}, "ωB97M-V against r²SCAN+rVV10": {"on_each_member's_sign": {"agree": 5, "disagree": 0}, "on_each_pair's_order": {"agree": 6, "disagree": 0, "too_close_to_tell": 4}, "mean_difference": -0.054, "mean_absolute_difference_as_percent_of_the_mean_size": 13.9, "mean_absolute_difference_in_changes_between_members_as_percent_of_their_mean_size": 13.4}}}]}